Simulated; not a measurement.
{"reaction": "MoH2(EtCp)2 + SiF2 → MoH(SiHF2)(EtCp)2", "what": "Insertion in the gas: SiF2 inserts into the Mo–H bond.", "abbreviations": {"EtCp": "ethylcyclopentadienyl, C7H9"}, "about": "One reaction of two uncharged molecules in the gas. The first is a precursor for atomic layer or chemical vapour deposition, a fragment of one or the product of its earlier exchanges, and the other a co-reactant, etchant, by-product or radical that it may meet. Such reactions run where doses overlap, and are only analogues of those on a surface. The reaction was listed by rule, so the same pair may react faster in another way, and its molecules may never have been made. Each is taken as a monomer, though some, such as BH3 and many of Al's, dimerise. Formulas show which atoms are joined, and no multiple bonds.", "method": {"program": "PySCF 2.15.1, in Gaussian basis sets with density fitting. Elements beyond Kr have scalar-relativistic core potentials, and lighter ones no relativity.", "search": "The learned potential OrbMol-v2 searched each molecule's shapes, conformers and spins. It sought the path from random guesses with the bonds half made, and by drawing the free molecules together, and followed each saddle down on both sides. Isomers of one complex are taken to interconvert freely.", "structures": "The lowest few forms of each molecule and the lowest path's saddles were relaxed in ωB97X-D3(BJ), in def2-TZVP with def2-SVP on C and H. So were that path's intermediates, and the reactants' complex and the deepest one where the potential binds them by over 34 kJ/mol, in one whole spin. That functional also gave the harmonic vibrations (by finite differences), the dipoles, the Mayer bond orders and the Hirshfeld charges, whose free atoms are spherical, spin-restricted Hartree–Fock ones.", "energies": "Single points on those structures in def2-TZVPD, with no counterpoise correction. ωB97M-V is the main method, and each molecule has the spin that is lowest in it. Open shells are unrestricted, and so is a singlet saddle, pair's complex or molecule with a partly filled d shell, where ωB97X-D3(BJ) finds that lower. Those states were tested for stability only in that functional, from which the others start. The d⁰ molecules of Cr, Ru and Os were tested too, unless a doubt says otherwise, but are taken as open shells only where all four functionals prefer that by 8 kJ/mol or more, since exact exchange favours it. Other singlet molecules are restricted and untested. r²SCAN has no exact exchange, and usually puts barriers too low. Spin–orbit coupling is left out, but for the levels of free O, OH and halogen atoms, which are from separate first-order PBE0 runs in our DFT code.", "thermal_terms": "Ideal gases at 1 bar, of rigid rotors with unscaled harmonic vibrations, each in one conformer. The entropy of modes under about 100 cm⁻¹ is damped by Grimme's formula. All the methods share these terms.", "rates": "Transition-state theory from the free reactants over each saddle, with Eckart's tunnelling. That is in series with their meeting, as hard spheres 5 Å across, and with the products' parting, by detailed balance with such a meeting (or for a single product, with its falling apart at kT/h). They're forward rates, in the limit of high pressure, with any complex in a steady state. An error of 10 kJ/mol changes one eightfold at 300 °C. The shared entropies' error can be tenfold too, and isn't in the spread."}, "known_errors": ["Against measurements on small molecules, ωB97M-V missed three of our five marks. Its reaction enthalpies are off by 7 kJ/mol on average (8%) in 27 cases with no transition metal, which passed, and by 20 (24%) in 14 with one, which missed. Its 16 rates of abstraction are off threefold on average, which passed. Its 12 other rates are off twentyfold, and their changes between like cases by 106%, which missed. The worst are its only two of transition metals: Ti(NMe2)4 with NH3 is ten million times too slow, for no known reason, and Fe(CO)4 with H2, which changes spin, 20,000 times too fast. Its 20 activation energies are off by 7 kJ/mol (42%), which missed. In that order CCSD(T), which lacks that Ti case, is off by 6%, 16%, elevenfold, eightfold and 21%. Four more cases have no calculated rate. Nearly all the rates are of silanes and germanes, and none is of Mo, W, Ru, Rh or Ir, nor of an exchange between centres, a silylation, an addition to an oxo or a transfer of O.", "In 47 random cases with a rate, most of them small, a separate search from other random starts gave one over ten times higher in 1 (2%), by 300,000 times, and over ten times lower in 2.", "DFT refines only the potential's lowest saddle for a stage, unless that fails. "], "molecules": {"MoH2(EtCp)2": {"spin": "singlet", "reacting_bonds": ["Mo–H 1.67 Å, order 0.84"], "charges_e": ["Mo +0.35"], "dipole_D": 0.99, "symmetry_number": 1}, "SiF2": {"spin": "singlet", "dipole_D": 1.09, "symmetry_number": 2}, "MoH(SiHF2)(EtCp)2": {"spin": "singlet", "reacting_bonds": ["Mo–Si 2.43 Å, order 0.93", "Si–H 1.49 Å, order 0.91"], "charges_e": ["Mo +0.31", "Si +0.26"], "dipole_D": 5.01, "symmetry_number": 1}}, "the_parted_bond_in_the_product": "Mo–H 3.41 Å, order 0.00", "reaction_enthalpy_at_298_K_kJ_mol": {"ωB97M-V": -194.1, "PW6B95-D3(BJ)": -209.9, "PBE0-D3(BJ)": -214.8, "r²SCAN-D4": -212.2, "range": "20.7 kJ/mol, 10% of their mean size", "signs": "agree"}, "of_which_zero_point_kJ_mol": 11.0, "reaction_entropy_at_298_K_J_mol_K": -189.4, "ωB97M-V_reaction_free_energy_at_1_bar_kJ_mol": {"100 °C": -123.1, "200 °C": -103.7, "300 °C": -84.5, "400 °C": -65.3}, "paths": [{"whole_spin": "singlet", "tries": 224, "path": "The lowest found. A lower one may exist.", "stages": [{"saddle_between": "an intermediate with both the old and the new bonds and the product, by descents in DFT", "imaginary_mode_cm-1": "479i", "enthalpy_over_the_free_reactants_at_298_K_kJ_mol": {"ωB97M-V": 34.7, "PW6B95-D3(BJ)": 14.9, "PBE0-D3(BJ)": 7.5, "r²SCAN-D4": -1.1, "range": "35.8 kJ/mol, 246% of their mean size", "signs": "too near zero to tell"}, "of_which_zero_point_kJ_mol": 0.8, "entropy_at_298_K_J_mol_K": -172.4, "parting": ["Mo–H 2.54 Å, order 0.17"], "forming": ["Mo–Si 2.32 Å, order 1.02", "Si–H 1.52 Å, order 0.78"], "other_bonds_between_the_two": ["H–Si 1.82 Å, order 0.34"], "charge_on_the_first_reactants_atoms_e": 0.09, "structure_Å": "Mo 0.00 0.00 0.00; C -3.47 -1.84 -0.23; H -4.51 -1.94 0.10; H -2.81 -1.92 0.65; H -3.25 -2.69 -0.89; C -3.25 -0.51 -0.95; H -3.55 0.33 -0.29; H -3.91 -0.45 -1.83; C -1.83 -0.27 -1.40; C -0.87 -1.24 -1.79; H -1.00 -2.32 -1.73; C 0.32 -0.58 -2.22; H 1.22 -1.06 -2.58; C 0.07 0.82 -2.15; H 0.78 1.60 -2.43; C -1.24 1.01 -1.64; H -1.74 1.97 -1.51; C 3.81 -2.07 -1.51; H 4.36 -2.59 -2.31; H 4.51 -1.90 -0.68; H 3.50 -1.09 -1.89; C 2.61 -2.90 -1.05; H 1.96 -3.13 -1.92; H 2.96 -3.88 -0.69; C 1.78 -2.25 0.03; C 0.58 -2.70 0.53; H 0.04 -3.60 0.21; C 0.07 -1.74 1.52; H -0.75 -1.94 2.21; C 1.11 -0.78 1.73; H 1.22 -0.09 2.57; C 2.04 -0.95 0.65; H 2.97 -0.40 0.55; H -1.12 1.02 2.04; H 1.01 1.39 0.17; F -1.46 3.11 0.57; Si -0.43 2.00 1.10; F 0.54 2.89 2.01"}], "lowest_complexes_found": [{"what": "the reactants' complex", "enthalpy_over_the_free_reactants_at_298_K_kJ_mol": {"ωB97M-V": -50.5, "PW6B95-D3(BJ)": -63.7, "PBE0-D3(BJ)": -66.4, "r²SCAN-D4": -64.4, "range": "15.9 kJ/mol, 26% of their mean size", "signs": "agree"}, "entropy_at_298_K_J_mol_K": -172.6, "parting": ["Mo–H 1.70 Å, order 0.67"], "forming": ["Mo–Si 3.11 Å, order 0.44", "Si–H 1.94 Å, order 0.21"], "charge_on_the_first_reactants_atoms_e": 0.32}]}], "rates": {"°C": [100, 200, 300, 400], "log10_rate_constant_cm3_per_molecule_and_s": {"ωB97M-V": [-20.3, -19.2, -18.4, -17.9], "PW6B95-D3(BJ)": [-17.5, -17.0, -16.6, -16.3], "PBE0-D3(BJ)": [-16.5, -16.2, -16.0, -15.8], "r²SCAN-D4": [-15.4, -15.3, -15.2, -15.1], "range": [4.9, 3.9, 3.2, 2.8]}, "ωB97M-V_log10_chance_per_collision": [-10.8, -9.7, -9.0, -8.5], "ωB97M-V_limited_at_300_°C_by": "a saddle", "ωB97M-V_tunnelling_factor_at_the_highest_saddle": [1.2, 1.1, 1.1, 1.0]}, "doubts": ["A single product has to lose its energy in collisions, so at a reactor's low pressure the rate can be far lower, or the product may fall apart in another way.", "Some of these results are doubtful; see the notes after them."], "notes_on_the_results": {"doubts": ["In DFT the singlet path stops at an intermediate, and the rest of the way wasn't followed, so a higher saddle may have been missed."]}, "run_times": ["search over shapes, conformers and spins, with the learned potential OrbMol-v2, 2 runs (35 to 38 atoms): 283 to 874 s each on 16 vCPUs (AMD EPYC, Intel Xeon).", "ωB97X-D3(BJ) relaxations and vibrations, and single points in four functionals, in PySCF (35 atoms): 4,807 s on 16 vCPUs (AMD EPYC).", "search over shapes, conformers and spins, with the learned potential OrbMol-v2 (3 atoms): 10 s on 4 vCPUs (AMD EPYC).", "ωB97X-D3(BJ) relaxations and vibrations, and single points in four functionals, in PySCF (3 atoms): 40 s on 4 vCPUs (AMD EPYC).", "ωB97X-D3(BJ) relaxations and vibrations, and single points in four functionals, in PySCF (38 atoms): 11,584 s on 32 vCPUs (AMD EPYC).", "search for a reaction's path, with the learned potential OrbMol-v2, 2 runs (38 atoms): 2,974 to 3,617 s each on 16 vCPUs (AMD EPYC).", "ωB97X-D3(BJ) saddle search and vibrations, and single points in four functionals, in PySCF (38 atoms): 15,697 s on 32 vCPUs (AMD EPYC).", "ωB97X-D3(BJ) relaxation of a complex, its vibrations, and single points in four functionals, in PySCF (38 atoms): 9,348 s on 32 vCPUs (AMD EPYC)."]}